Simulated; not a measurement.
{"formula": "CsLiGd2O4", "space_group": "Cmcm", "property": "a calculation that gave no result", "of": {"calculation": "magnetocrystalline anisotropy", "settings": {"functional": "r2SCAN", "self-consistent": true}}, "method": {"name": "magnetocrystalline anisotropy, for the crystal as relaxed in r²SCAN", "program": "dft"}, "notes": ["The remaining notes are on the crystal's structure and ground state.", "The gap in r²SCAN is typically 20 to 30% too narrow, by our tests.", "r²SCAN can choose the wrong magnetic order, or give one to a crystal that really has none."], "structure": {"cell": {"a": 3.55, "b": 12.047, "c": 11.811}, "sites": [["Cs", "4c", 0, 0.0987, 0.25], ["Li", "4c", 0, 0.8167, 0.25], ["Gd", "8f", 0, 0.3652, 0.0577], ["O", "4a", 0, 0, 0], ["O", "4c", 0, 0.3895, 0.25], ["O", "8f", 0, 0.2466, 0.5974]], "relaxed_in": "r²SCAN", "starting_structure": "a guess, made by putting other elements into another crystal's structure, and relaxing or resizing it with learned potentials"}, "ground_state": {"method": "r²SCAN", "program": "dft", "energy_above_hull_meV_per_atom": 0, "magnetic_order": "antiferromagnetic"}, "notes_on_the_results": {"notes": ["The anisotropy is not settled, since the spins' response to spin–orbit coupling comes out unstable. An unstable response may be the method's fault, or the calculated collinear order may be no minimum."]}, "run_times": {"this_calculation": ["r²SCAN single point with force-theorem magnetic anisotropy, stopped by an error, 3 runs (16 atoms, 40 k-points, spin-polarised): 65 s to 1.7 min each on 16 vCPUs (Intel Xeon), summing to 3.9 min."]}}